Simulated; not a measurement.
{"formula": "YTi2Sn", "space_group": "Cmcm", "property": "a calculation that gave no result", "of": {"calculation": "magnetocrystalline anisotropy", "settings": {"functional": "r2SCAN", "self-consistent": false}}, "method": {"name": "magnetocrystalline anisotropy, for the crystal as relaxed in r²SCAN", "program": "dft"}, "caution": "The crystal's structure or ground state is in some doubt; see the notes after the results.", "structure": {"cell": {"a": 4.208, "b": 20.285, "c": 4.209}, "sites": [["Y", "4c", 0, 0.1894, 0.25], ["Ti", "4c", 0, 0.5466, 0.25], ["Ti", "4c", 0, 0.9535, 0.25], ["Sn", "4c", 0, 0.3502, 0.25]], "relaxed_in": "r²SCAN", "starting_structure": "a guess, made by putting other elements into another crystal's structure, and relaxing or resizing it with learned potentials"}, "ground_state": {"method": "r²SCAN", "program": "dft", "energy_above_hull_meV_per_atom": 1, "magnetic_order": "ferromagnetic", "kind_of_order_is_decided_in_this_method": false}, "notes_on_the_results": {"notes": ["The anisotropy is not settled, since the spins' response to spin–orbit coupling could not be solved.", "The remaining notes are on the crystal's structure and ground state.", "The magnetic order is undecided, since a rougher run with opposed spins, which are slight within the atomic spheres, ended near or below parallel spins and wasn't followed up. DFT often gives a metal weak moments that the real one lacks, so this one's may not be real."]}, "run_times": {"this_calculation": ["r²SCAN single point with force-theorem magnetic anisotropy, stopped by an error (8 atoms, 200 k-points, spin-polarised): 37 s on 16 vCPUs (AMD EPYC)."]}}